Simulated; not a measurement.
{"series": "Diffusion of the Al interstitial along grain boundaries of CoAl (CsCl type)", "what_changes": "the boundary", "about": "These values are gathered from the members' own records, and the series may have further members that aren't given here. A pair of members is compared in the methods that have both. The methods disagree on it if two put it in opposite orders, each by more than any stated margin, and it's otherwise too close to tell if one is within that margin. Signs are counted likewise. A percentage is null where the mean size is within the margin. Agreement between methods doesn't show that they're right.", "quantities": [{"quantity": "migration barrier in the easiest direction, in eV", "methods_and_checks": ["Each migration barrier counts from the lowest state in its own cell, so a boundary that binds the mover can have a higher one than the crystal and still carry more. A migration barrier leaves out the cost of forming the defect. Antisites weren't sought beside a guest, while one of the host's own defects stands for any small group that was found with that atom less or more. Too few measurements could be compared to pass or fail our migration barriers in conducting compounds. The mean error of r²SCAN was 1.56 eV for 3 loosely measured activation energies of guests in films of TiN (205% of their size, with all of ours too high). Such measurements disagree widely, and a film may have open gaps between its grains."], "members": [{"member": "Σ3 (112)[1-10] symmetric tilt boundary"}, {"member": "Σ5 (310)[001] symmetric tilt boundary"}, {"member": "Σ9 (221)[1-10] symmetric tilt boundary"}]}, {"quantity": "segregation energy of the lowest state, in eV (negative where it's bound)", "methods_and_checks": ["Each migration barrier counts from the lowest state in its own cell, so a boundary that binds the mover can have a higher one than the crystal and still carry more. A migration barrier leaves out the cost of forming the defect. Antisites weren't sought beside a guest, while one of the host's own defects stands for any small group that was found with that atom less or more. Too few measurements could be compared to pass or fail our migration barriers in conducting compounds. The mean error of r²SCAN was 1.56 eV for 3 loosely measured activation energies of guests in films of TiN (205% of their size, with all of ours too high). Such measurements disagree widely, and a film may have open gaps between its grains."], "members": [{"member": "Σ3 (112)[1-10] symmetric tilt boundary"}, {"member": "Σ5 (310)[001] symmetric tilt boundary"}, {"member": "Σ9 (221)[1-10] symmetric tilt boundary"}]}, {"quantity": "migration barrier in the easiest direction less the perfect crystal's, in eV", "methods_and_checks": ["Each migration barrier counts from the lowest state in its own cell, so a boundary that binds the mover can have a higher one than the crystal and still carry more. A migration barrier leaves out the cost of forming the defect. Antisites weren't sought beside a guest, while one of the host's own defects stands for any small group that was found with that atom less or more. Too few measurements could be compared to pass or fail our migration barriers in conducting compounds. The mean error of r²SCAN was 1.56 eV for 3 loosely measured activation energies of guests in films of TiN (205% of their size, with all of ours too high). Such measurements disagree widely, and a film may have open gaps between its grains."], "members": [{"member": "Σ3 (112)[1-10] symmetric tilt boundary"}, {"member": "Σ5 (310)[001] symmetric tilt boundary"}, {"member": "Σ9 (221)[1-10] symmetric tilt boundary"}]}, {"quantity": "activation energy of that mover's dilute flux in the easiest direction less the perfect crystal's, in eV (with the segregation energy counted)", "methods_and_checks": ["Each migration barrier counts from the lowest state in its own cell, so a boundary that binds the mover can have a higher one than the crystal and still carry more. A migration barrier leaves out the cost of forming the defect. Antisites weren't sought beside a guest, while one of the host's own defects stands for any small group that was found with that atom less or more. Too few measurements could be compared to pass or fail our migration barriers in conducting compounds. The mean error of r²SCAN was 1.56 eV for 3 loosely measured activation energies of guests in films of TiN (205% of their size, with all of ours too high). Such measurements disagree widely, and a film may have open gaps between its grains."], "members": [{"member": "Σ3 (112)[1-10] symmetric tilt boundary"}, {"member": "Σ5 (310)[001] symmetric tilt boundary"}, {"member": "Σ9 (221)[1-10] symmetric tilt boundary"}]}]}